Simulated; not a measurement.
{"what": "Reduction of Ge(IV) with 3 × fluoride, at a net charge of 0, to Ge(II), with no proton", "ligand": {"name": "fluoride", "as_a_neutral_molecule": "HF", "SMILES_without_its_movable_protons,_and_with_its_donors_numbered": "[F-:1]"}, "about": "An equilibrium in water at 25 °C and infinite dilution, of the sort that decides what wet etches, cleans and polishes dissolve and keep in solution. A complex here has one central atom, and is given in its lowest form found, with whatever number of bound waters that has. Ions and ligands are crossed to fill series, so many of these species would really precipitate, polymerise or react further, or form too slowly to be seen, and none of that is considered.", "series": ["Reduction of M(IV) with 3 × fluoride, at a net charge of 0, to M(II), with no proton", "Reduction of Ge(IV) with 3 × L, at a net charge of 0, to Ge(II), with no proton", "Reduction of Ge(IV) with n × fluoride, at a net charge of 0, to Ge(II), with no proton", "Reduction of Ge(IV) with 3 × fluoride, at a net charge of q, to Ge(II), with no proton"], "method": "The learned potential OrbMol-v2, with a cheap continuum and corrections from DFT, searched the number of bound waters, the donors, the protons' places, the shape and the conformation. The lowest forms were then relaxed in B3LYP-D4 by PySCF, in C-PCM water with SMD's radii, with def2-SVP on H to F, def2-TZVP on heavier atoms (less the main groups' f functions), and diffuse functions on N, chalcogens and halogens.", "no_result": "No stable form of Ge(II) with 3 × fluoride, at a net charge of −2, was found. As DFT relaxed it: in 9 attempts, a ligand came off the centre. That doesn't show that there is none.", "run_times": ["a search by a learned potential (OrbMol-v2, with a cheap continuum), with single points by B3LYP-D4 in C-PCM water in PySCF, 2 runs (3 to 12 atoms): 18 to 73 s each on 8 vCPUs (AMD EPYC).", "relaxation of the likeliest forms by B3LYP-D4 in C-PCM water, in PySCF, 2 runs (12 atoms): 238 to 307 s each on 8 vCPUs (AMD EPYC, Intel Xeon).", "a search by a learned potential (OrbMol-v2, with a cheap continuum), with single points and forces by B3LYP-D4 in C-PCM water in PySCF, 2 runs (9 to 12 atoms): 106 to 132 s each on 8 vCPUs (AMD EPYC).", "relaxation of the likeliest forms by B3LYP-D4 in C-PCM water, in PySCF, 2 runs (3 to 9 atoms): 17 to 335 s each on 4 vCPUs (AMD EPYC).", "vibrations by B3LYP-D4 in C-PCM water, in PySCF, 4 runs (2 to 12 atoms): 5 to 311 s each on 4 vCPUs (AMD EPYC, Intel Xeon).", "def2-TZVPD single points in PySCF, in four functionals in SMD water, and in ωB97M-V also in C-PCM and a vacuum, 8 runs (2 to 12 atoms): 5 to 262 s each on 4 vCPUs (AMD EPYC, Intel Xeon).", "a search of outer waters by a learned potential (OrbMol-v2, with a cheap continuum) (48 atoms): 965 s on 32 vCPUs (AMD EPYC).", "relaxation with outer waters by B3LYP-D4 in C-PCM water, in PySCF (48 atoms): 492 s on 16 vCPUs (AMD EPYC).", "vibrations with outer waters by B3LYP-D4 in C-PCM water, in PySCF, 2 runs (48 atoms): 1,234 to 1,492 s each on 32 vCPUs (Intel Xeon).", "def2-TZVPD single points in PySCF, in three functionals in SMD water (48 atoms): 762 s on 16 vCPUs (AMD EPYC).", "relaxation by B3LYP-D4 in C-PCM water, in PySCF (2 atoms): 17 s on 4 vCPUs (AMD EPYC)."]}